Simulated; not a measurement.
{"material": "I-42d AgAlS₂(110) on I-42d ZnGeP₂(110)", "family": "junctions of semiconductors and insulators", "design": {"substrate": "ZnGeP2", "film": "AgAlS2", "fit": 1}, "method": "One abrupt interface between two stoichiometric slabs in vacuum, at 0 K, with the film strained to the substrate. Indices are on the axes of each space group's standard setting. Each crystal was relaxed beforehand in r²SCAN+rVV10 in VASP. The learned potential PET-MAD ranked its faces and endings, and with D3 chose the arrangement, and but for magnetic metals and some other magnets set the film's thinning and inner displacements and each slab's far face, which DFT holds as they are. r²SCAN+rVV10 in our DFT code (PAW, 480 eV, dipole correction) relaxed up to 6 Å on each side of the interface, and the same atoms of each slab alone, for up to three pairs of endings. The values are those of the pair with the highest work of separation less the cost of its two cuts, which is the potential's less what the bare slabs gain in DFT. Band edges are those of the unstrained bulk crystals in HSE06, plus any spin–orbit shift from r²SCAN in VASP, lined up by the atoms' potentials in each slab's middle, and followed to the interface along any field there.", "check_against_measurements": {"summary": "The valence offsets were compared with published measurements on 103 pairs, whatever face was measured, and the conduction offsets on 40, many of them derived from measured gaps. They were 0.91 and 0.93 eV off (root mean square). Half of the valence offsets were within 0.38 eV, but 19 missed by over 1 eV, and the worst by 3.9 eV. Sorted afterwards, those with a face that is said to be made neutral by a partly filled plane, or with a warning of a field, did no better than predicting no change, and those with a gap of over 6 eV were about 1.2 eV off. The work and the dipole are unchecked. About a fifth of the library was added after this comparison: most of its magnets, ordered alloys and semimetals, every crystal of over 24 atoms, and those with Pr, Nd or a noble gas.", "properties": {"valence offset": {"bar": "missed, with a mean error in a change of 0.92 eV, against a bar of 0.35 and 1.76 for predicting no change", "least_change_taken_as_resolved": "0.95 eV"}, "conduction offset": {"bar": "missed, with a mean error in a change of 0.70 eV, against a bar of 0.35 and 1.42 for predicting no change", "least_change_taken_as_resolved": "0.95 eV"}}}, "known_limit": "Our DFT code often warns that a k-mesh, which is shifted off Γ, lacks the crystal's symmetry. For 107 bulk crystals with that warning, the HSE06 gaps were within 0.1 eV of VASP's. Its effect on the slabs is untested.", "warnings": ["Nothing tests how far the two crystals would react in time, or whether this interface could be grown. Other faces, endings or oxygen contents can give very different values."], "substrate": {"formula": "ZnGeP2", "space_group": "I-42d", "lattice_lengths_A": [5.432, 5.432, 10.681], "face": "(110)", "cells_in_the_ending": 1, "outer_planes_before_relaxing": "ZnGeP₂, ZnGeP₂ at 1.9 Å", "on_the_relaxed_bare_face": "each element's outermost atom lies at a depth of 0.0 Å for P, 0.7 Å for Zn and 0.8 Å for Ge", "hse06_gap_eV": 1.87, "r2scan_rvv10_gap_without_spin_orbit_coupling_eV": 1.39, "spin_orbit_coupling_included": true, "bare_ionisation_energy_eV": 5.7, "bare_electron_affinity_eV": 3.83}, "film": {"formula": "AgAlS2", "space_group": "I-42d", "lattice_lengths_A": [5.707, 5.707, 10.278], "face": "(110)", "cells_in_the_ending": 1, "outer_planes_before_relaxing": "AgAlS, S at 0.4 Å, AgAlS at 2.1 Å, S at 2.4 Å", "on_the_relaxed_bare_face": "each element's outermost atom lies at a depth of 0.0 Å for S, 1.1 Å for Ag and 1.1 Å for Al", "note": "The lattice lengths are the unstrained crystal's, and the bare levels the strained film's.", "hse06_gap_eV": 3.19, "r2scan_rvv10_gap_without_spin_orbit_coupling_eV": 2.51, "spin_orbit_coupling_included": true, "bare_ionisation_energy_eV": 6.96, "bare_electron_affinity_eV": 3.77}, "fit": "1 cell of AgAlS₂(110) on 1 of ZnGeP₂(110), with [1-11] along [1-11], in 41.0 Å² and 84 atoms; the film is strained by +3.9% and −4.8% in the plane and −0.2% along its normal", "values": {"valence_offset_eV": -1.21, "conduction_offset_eV": 0.11, "work_of_separation_J_per_m2": 1.58, "shortest_distance_across_A": 2.3, "interface_dipole_eV": 0.05, "alignment": "between types I and II, as the two conduction edges are nearly level"}, "standard_errors": {}, "definitions": {"valence_offset_eV": "The film's valence edge less the substrate's.", "conduction_offset_eV": "The film's conduction edge less the substrate's.", "work_of_separation_J_per_m2": "The energy to part the interface into two relaxed slabs, with the film still strained.", "shortest_distance_across_A": "The shortest distance between an atom of the substrate and one of the film.", "interface_dipole_eV": "How far joining raises the film's levels against the substrate's, from where a common vacuum level puts them."}, "search": ["the learned potential PET-MAD, with D3's dispersion, relaxed 32 placings, and has a work of separation of 1.55 J/m² for this one", "ZnGeP₂ ends, before relaxing and in one cell of its face, in ZnGeP₂, ZnGeP₂ at 1.9 Å", "AgAlS₂ ends, before relaxing and in one cell of its face, in AgAlS, S at 0.4 Å, AgAlS at 2.1 Å, S at 2.4 Å"], "other_endings": [], "bonding": "shortest distance across 2.30 Å (S–Ge, the film's atom first); contacts within 1.17 times their covalent radii and 0.7 Å of both atoms' shortest: S–Ge 2.4 per nm² at 2.30 Å, Al–P 2.4 per nm² at 2.34 Å, Ag–P 2.4 per nm² at 2.40 Å, S–Zn 2.4 per nm² at 2.45 Å", "structure": {"cell_A": [[6.579, 0.0, 0.0], [-2.093, 6.237, 0.0], [0.0, 0.0, 53.76]], "symbols": "P Zn Ge P P Zn Ge P P Zn Ge P P Zn Ge P P Zn Ge P P Zn Ge P P Zn Ge P P Zn Ge P P Zn Ge P P Zn Ge P P Zn Ge P P Zn Ge P S Ag Al S S Ag Al S S Ag Al S S Ag Al S S Ag Al S S Ag Al S S Ag Al S S Ag Al S S Ag Al S", "substrate_atoms": 48, "positions_from_the_learned_potential_A": [[3.18, 2.4, 6.83], [5.2, 3.27, 7.53], [3.02, 0.32, 7.55], [-1.11, 5.59, 7.06], [2.27, 5.44, 9.05], [2.29, 3.08, 8.96], [6.55, 0.01, 9.05], [0.05, 2.34, 9.11], [-1.04, 5.46, 10.99], [1.18, 6.23, 11.02], [-1.04, 3.13, 11.01], [3.33, 2.36, 11.0], [0.05, 2.35, 12.91], [0.0, 0.0, 12.92], [2.24, 3.12, 12.92], [2.27, 5.44, 12.94], [3.32, 2.33, 14.83], [-1.05, 3.12, 14.84], [3.29, 0.0, 14.84], [-1.0, 5.47, 14.86], [2.29, 5.47, 16.75], [2.24, 3.12, 16.76], [0.0, 0.0, 16.76], [0.03, 2.33, 16.78], [-1.02, 5.44, 18.67], [3.29, 0.0, 18.68], [-1.05, 3.12, 18.68], [3.34, 2.35, 18.7], [0.05, 2.35, 20.59], [0.0, 0.0, 20.6], [2.24, 3.12, 20.6], [2.27, 5.44, 20.62], [3.32, 2.33, 22.51], [5.53, 3.12, 22.53], [3.29, 0.0, 22.53], [-1.0, 5.47, 22.54], [2.29, 5.47, 24.43], [2.24, 3.12, 24.44], [4.48, 6.24, 24.45], [0.03, 2.32, 24.44], [-1.02, 5.44, 26.37], [1.2, 6.23, 26.37], [-1.04, 3.11, 26.35], [3.35, 2.34, 26.36], [0.02, 2.36, 28.25], [6.48, 0.02, 28.25], [2.17, 3.15, 28.19], [2.2, 5.45, 28.35], [-1.1, 5.63, 46.93], [5.13, 3.49, 45.85], [2.61, 0.27, 45.84], [2.89, 2.42, 46.23], [2.05, 5.55, 44.53], [-1.99, 6.21, 44.65], [2.03, 3.3, 44.36], [-0.05, 2.49, 44.08], [3.19, 2.61, 42.52], [3.14, 0.09, 42.33], [5.33, 3.24, 42.33], [-1.33, 5.49, 42.2], [-0.25, 2.36, 40.51], [2.12, 3.21, 40.33], [6.39, 0.13, 40.33], [2.16, 5.72, 40.14], [-1.13, 5.72, 38.5], [5.4, 3.21, 38.32], [3.1, 0.13, 38.31], [3.03, 2.36, 38.13], [1.99, 5.48, 36.48], [6.45, 0.09, 36.3], [2.06, 3.25, 36.3], [-0.08, 2.6, 36.11], [3.2, 2.61, 34.46], [3.18, 0.09, 34.3], [5.34, 3.26, 34.3], [-1.29, 5.5, 34.07], [-0.26, 2.37, 32.48], [2.12, 3.16, 32.24], [6.37, 0.13, 32.26], [2.15, 5.7, 32.1], [-1.13, 5.76, 30.39], [-1.02, 3.24, 30.24], [3.17, 0.09, 30.21], [3.15, 2.35, 30.11]], "relaxed_positions_A": [[3.18, 2.4, 6.83], [5.2, 3.27, 7.53], [3.02, 0.32, 7.55], [-1.11, 5.59, 7.06], [2.27, 5.44, 9.05], [2.29, 3.08, 8.96], [6.55, 0.01, 9.05], [0.05, 2.34, 9.11], [-1.04, 5.46, 10.99], [1.18, 6.23, 11.02], [-1.04, 3.13, 11.01], [3.33, 2.36, 11.0], [0.05, 2.35, 12.91], [0.0, 0.0, 12.92], [2.24, 3.12, 12.92], [2.27, 5.44, 12.94], [3.32, 2.33, 14.83], [-1.05, 3.12, 14.84], [3.29, 0.0, 14.84], [-1.0, 5.47, 14.86], [2.29, 5.47, 16.75], [2.24, 3.12, 16.76], [0.0, 0.0, 16.76], [0.03, 2.33, 16.78], [-1.02, 5.44, 18.67], [3.29, 0.0, 18.68], [-1.05, 3.12, 18.68], [3.34, 2.35, 18.7], [0.05, 2.35, 20.59], [0.0, 0.0, 20.6], [2.24, 3.12, 20.6], [2.27, 5.44, 20.62], [3.32, 2.33, 22.51], [5.53, 3.12, 22.53], [3.29, 0.0, 22.53], [-1.0, 5.47, 22.54], [2.29, 5.47, 24.43], [2.24, 3.12, 24.44], [4.49, 6.24, 24.45], [0.03, 2.33, 24.44], [-1.01, 5.44, 26.37], [1.2, 6.23, 26.37], [-1.04, 3.11, 26.35], [3.35, 2.34, 26.37], [0.02, 2.35, 28.25], [6.48, 0.01, 28.23], [2.18, 3.16, 28.19], [2.2, 5.45, 28.36], [-1.1, 5.64, 46.94], [5.12, 3.5, 45.86], [2.6, 0.28, 45.85], [2.88, 2.43, 46.24], [2.05, 5.56, 44.54], [-2.0, 6.22, 44.66], [2.03, 3.31, 44.37], [-0.06, 2.5, 44.09], [3.18, 2.62, 42.53], [3.14, 0.1, 42.34], [5.32, 3.25, 42.34], [-1.34, 5.5, 42.21], [-0.26, 2.37, 40.52], [2.11, 3.22, 40.34], [6.38, 0.14, 40.34], [2.15, 5.73, 40.15], [-1.14, 5.73, 38.51], [5.39, 3.22, 38.33], [3.1, 0.14, 38.32], [3.03, 2.37, 38.14], [1.98, 5.49, 36.49], [6.44, 0.1, 36.31], [2.05, 3.26, 36.31], [-0.09, 2.61, 36.12], [3.19, 2.62, 34.48], [3.17, 0.1, 34.29], [5.33, 3.26, 34.3], [-1.3, 5.5, 34.09], [-0.27, 2.37, 32.48], [2.11, 3.16, 32.23], [6.37, 0.14, 32.26], [2.15, 5.69, 32.1], [-1.13, 5.76, 30.39], [-1.01, 3.25, 30.22], [3.17, 0.08, 30.22], [3.16, 2.35, 30.11]], "largest_force_eV_per_A": 0.021}, "run_times": ["structure search with the learned potential PET-MAD and D3 (84 atoms): 174 s on 16 vCPUs (AMD EPYC).", "r²SCAN+rVV10 potentials and edges of a bulk crystal in our DFT code, 2 runs (8 atoms): 5 s each on 16 vCPUs (AMD EPYC).", "HSE06 band edges of a bulk crystal in our DFT code, 2 runs (8 atoms): 9 to 21 s each on 16 vCPUs (AMD EPYC).", "r²SCAN+rVV10 relaxation of a slab in our DFT code, 3 runs (36 to 84 atoms): 117 to 138 s each on 16 vCPUs (AMD EPYC, Intel Xeon).", "r²SCAN+rVV10 single point of a slab in our DFT code, 3 runs (36 to 84 atoms): 41 to 114 s each on 16 vCPUs (Intel Xeon)."]}